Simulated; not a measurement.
{"material": "I4/mmm HfH₂(101) on P4mm BaTiO₃(100)", "family": "metals on semiconductors and insulators", "design": {"substrate": "BaTiO3", "film": "HfH2", "fit": 1}, "method": "One abrupt interface between two stoichiometric slabs in vacuum, at 0 K, with the film strained to the substrate. Indices are on the axes of each space group's standard setting. Each crystal was relaxed beforehand in r²SCAN+rVV10 in VASP. The learned potential PET-MAD ranked its faces and endings, and with D3 chose the arrangement, and but for magnetic metals and some other magnets set the film's thinning and inner displacements and each slab's far face, which DFT holds as they are. r²SCAN+rVV10 in our DFT code (PAW, 480 eV, dipole correction) relaxed up to 6 Å on each side of the interface, and the same atoms of each slab alone, for up to three pairs of endings. The values are those of the pair with the highest work of separation less the cost of its two cuts, which is the potential's less what the bare slabs gain in DFT. Band edges are those of the unstrained bulk crystals in HSE06, plus any spin–orbit shift from r²SCAN in VASP, lined up by the atoms' potentials in each slab's middle, and followed to the interface along any field there.", "check_against_measurements": {"summary": "The barriers were compared with published measurements on 249 pairs, whatever face was measured and with a pair's two barriers related by its measured gap, and were 0.45 eV off for electrons and 0.53 for holes (root mean square), with the largest misses on wide gaps. Their differences between two substrates under one metal beat predicting none, though for electrons only narrowly without the gaps of over 5 eV, but those between two metals on one substrate didn't: they were 0.44 eV off against 0.38, though 70% of those measured at 0.2 eV or more had the right sign. The works were compared with those of 62 pairs, mostly from liquid drops on ceramics or glass and then raised by 28% (the median by which the solid metals' calculated surface energies exceed their liquids' measured surface tensions), and were 0.76 J/m² too high on average, most of all on nitrides, SiC and diamond, and their differences were worse than predicting none (1.04 against 0.54 J/m²). The dipole is unchecked. Where two metals' barriers were calculated to differ by 0.65 eV or more, the measured difference was typically a third of that, so a ranking of metals is the calculation's, and may not hold in real contacts. The 25 electron barriers that were calculated at 0.6 eV or less, with 1.5 eV or more for holes, were 0.5 eV too low on average. About a fifth of the library was added after this comparison: most of its magnets, ordered alloys and semimetals, every crystal of over 24 atoms, and those with Pr, Nd or a noble gas. Eleven electron barriers with those metals, seven of them Cr's, were then 0.77 eV off, or 0.43 without Cr on BN, which was 2.2 eV too low. Three more were stopped unfinished.", "properties": {"electron barrier": {"bar": "missed, with an error in a change of substrate of 0.63 eV, against a bar of 0.40 and 1.31 for predicting no change", "least_change_taken_as_resolved": "0.65 eV"}, "hole barrier": {"bar": "missed, with an error in a change of substrate of 0.80 eV, against a bar of 0.40 and 1.71 for predicting no change", "least_change_taken_as_resolved": "0.8 eV"}}, "failed": {"a barrier's change between two metals on one substrate": "an error of 0.44 eV, against a bar of 0.40 and 0.38 for predicting no change", "work of separation": "an error in a change of 1.04 J/m², against a bar of 0.45 and 0.54 for predicting no change"}}, "known_limit": "Against measurements of liquid metals on crystals with a gap, this method's works of separation did worse than predicting no change. They are those of ideal, clean faces, and can be many times the measured ones, above all on diamond, SiC and nitrides.", "warnings": ["Nothing tests how far the two crystals would react in time, or whether this interface could be grown. Other faces, endings or oxygen contents can give very different values."], "caution": "Some of these results are doubtful; see the notes after them.", "substrate": {"formula": "BaTiO3", "space_group": "P4mm", "lattice_lengths_A": [3.976, 3.976, 4.038], "face": "(100)", "cells_in_the_ending": 1, "outer_planes_before_relaxing": "TiO₂, BaO at 2.0 Å", "on_the_relaxed_bare_face": "each element's outermost atom lies at a depth of 0.0 Å for O, 0.1 Å for Ti and 1.9 Å for Ba", "hse06_gap_eV": 3.28, "r2scan_rvv10_gap_without_spin_orbit_coupling_eV": 2.21, "spin_orbit_coupling_included": true, "bare_ionisation_energy_eV": 7.46, "bare_electron_affinity_eV": 4.18}, "film": {"formula": "HfH2", "space_group": "I4/mmm", "lattice_lengths_A": [3.45, 3.45, 4.309], "face": "(101)", "cells_in_the_ending": 1, "outer_planes_before_relaxing": "H, Hf at 0.7 Å, H at 1.3 Å, H at 2.7 Å", "on_the_relaxed_bare_face": "each element's outermost atom lies at a depth of 0.0 Å for H and 0.8 Å for Hf", "note": "The lattice lengths are the unstrained crystal's, and the bare levels the strained film's.", "bare_work_function_eV": 3.76}, "fit": "5 cells of HfH₂(101) on 3 of BaTiO₃(100), with [10-1] along [011], in 48.2 Å² and 135 atoms; the film is strained by +2.8% and −1.6% in the plane and −0.5% along its normal", "values": {"electron_barrier_eV": 0.03, "hole_barrier_eV": 3.26, "work_of_separation_J_per_m2": 2.07, "shortest_distance_across_A": 2.01, "interface_dipole_eV": -0.44}, "standard_errors": {"electron_barrier_eV": 0.2, "hole_barrier_eV": 0.2, "interface_dipole_eV": 0.2}, "definitions": {"electron_barrier_eV": "The substrate's conduction edge less the Fermi level.", "hole_barrier_eV": "The Fermi level less the substrate's valence edge.", "work_of_separation_J_per_m2": "The energy to part the interface into two relaxed slabs, with the film still strained.", "shortest_distance_across_A": "The shortest distance between an atom of the substrate and one of the film.", "interface_dipole_eV": "How far joining raises the film's levels against the substrate's, from where a common vacuum level puts them.", "standard_errors": "Rough allowances for tied endings, a field in a slab, charge in r²SCAN's bands or a semimetal's gap on the k-mesh. They aren't statistical, and leave out the method's own error."}, "search": ["the learned potential PET-MAD, with D3's dispersion, relaxed 32 placings of 2 pairs of endings, and has a work of separation of 2.17 J/m² for this one", "BaTiO₃ ends, before relaxing and in one cell of its face, in TiO₂, BaO at 2.0 Å", "HfH₂ ends, before relaxing and in one cell of its face, in H, Hf at 0.7 Å, H at 1.3 Å, H at 2.7 Å"], "other_endings": ["in the same DFT with BaTiO₃ ending in BaO, TiO₂ at 2.0 Å, which ranks 1.15 J/m² behind: electron barrier 0.12 eV, hole barrier 3.16 eV, dipole +3.10 eV and work of separation 0.91 J/m², with a bare ionisation energy of 3.82 eV for BaTiO₃ and Hf–O nearest across (its joined cell's furthest atom, of O, moved 0.87 Å; less sure, for charge in r²SCAN's own bands and the start of a reaction or of mixing)"], "bonding": "shortest distance across 2.01 Å (H–Ti, the film's atom first); contacts within 1.17 times their covalent radii and 0.7 Å of both atoms' shortest: H–Ti 4.2 per nm² at 2.01–2.22 Å, Hf–O 10.4 per nm² at 2.07–2.38 Å", "structure": {"cell_A": [[3.976, 4.038, 0.0], [-7.952, 4.038, 0.0], [0.0, 0.0, 43.2]], "symbols": "Ba O Ti O O Ba O Ti O O Ba O Ti O O Ba O Ti O O Ba O Ti O O Ba O Ti O O Ba O Ti O O Ba O Ti O O Ba O Ti O O Ba O Ti O O Ba O Ti O O Ba O Ti O O Ba O Ti O O Ba O Ti O O Ba O Ti O O H Hf H H Hf H H Hf H H Hf H H Hf H H Hf H H Hf H H Hf H H Hf H H Hf H H Hf H H Hf H H Hf H H Hf H H Hf H H Hf H H Hf H H Hf H H Hf H H Hf H", "substrate_atoms": 75, "positions_from_the_learned_potential_A": [[-3.97, 4.06, 7.07], [-2.0, 6.01, 7.02], [-1.97, 6.11, 8.92], [-5.97, 3.97, 8.93], [-3.98, 6.02, 8.94], [-3.97, 4.05, 10.98], [-1.99, 6.01, 10.97], [-1.99, 6.13, 12.94], [-5.96, 3.95, 12.94], [-3.98, 6.01, 12.94], [-3.98, 4.05, 14.92], [-1.99, 6.01, 14.92], [-1.99, 6.13, 16.91], [-5.96, 3.95, 16.91], [-3.98, 6.01, 16.91], [-3.98, 4.05, 18.9], [-1.99, 6.01, 18.9], [-2.01, 6.1, 20.85], [-5.97, 3.96, 20.89], [-3.96, 6.01, 20.94], [-3.99, 4.0, 22.81], [-1.84, 6.03, 22.88], [-2.19, 6.06, 24.78], [-5.88, 3.96, 25.04], [-3.95, 5.97, 24.56], [0.01, 0.02, 7.07], [-5.97, 6.01, 7.02], [2.0, 2.07, 8.92], [1.99, 3.97, 8.93], [-0.01, 1.98, 8.94], [0.0, 0.01, 10.98], [-5.97, 6.01, 10.97], [1.99, 2.09, 12.94], [1.99, 3.95, 12.94], [0.0, 1.97, 12.94], [0.0, 0.01, 14.92], [-5.96, 6.01, 14.92], [1.99, 2.09, 16.91], [1.99, 3.95, 16.91], [0.0, 1.97, 16.91], [0.0, 0.01, 18.9], [-5.96, 6.01, 18.9], [1.94, 2.05, 20.82], [1.99, 3.95, 20.92], [0.0, 1.98, 20.88], [3.91, 4.03, 22.85], [1.88, 1.94, 22.89], [-6.01, 5.93, 24.75], [2.34, 3.62, 25.23], [-0.02, 2.11, 25.07], [0.01, 4.06, 7.07], [-2.0, 1.97, 7.02], [-1.97, 2.07, 8.92], [-1.99, 3.97, 8.93], [-0.01, 6.02, 8.94], [0.0, 4.05, 10.98], [-1.99, 1.97, 10.97], [-1.99, 2.09, 12.94], [-1.99, 3.95, 12.94], [0.0, 6.01, 12.94], [0.0, 4.05, 14.92], [-1.99, 1.97, 14.92], [-1.99, 2.09, 16.91], [-1.99, 3.95, 16.91], [0.0, 6.01, 16.91], [0.0, 4.05, 18.9], [-1.99, 1.97, 18.9], [-2.0, 2.07, 20.81], [-1.97, 3.96, 20.91], [0.04, 6.01, 20.88], [0.02, 4.08, 22.9], [-1.95, 2.0, 22.96], [-1.97, 2.24, 24.85], [-2.17, 4.09, 24.97], [0.26, 5.68, 25.13], [0.74, 0.99, 36.18], [3.38, 3.66, 35.38], [2.02, 2.26, 34.71], [3.2, 3.46, 33.38], [1.84, 2.07, 32.65], [0.48, 0.68, 32.0], [1.73, 1.93, 30.63], [0.38, 0.54, 29.97], [3.02, 3.22, 29.28], [0.36, 0.46, 27.93], [-5.78, 3.9, 27.23], [-6.22, 5.79, 26.72], [1.54, 4.22, 36.18], [0.2, 2.85, 35.38], [-1.16, 1.45, 34.71], [0.02, 2.65, 33.38], [-1.34, 1.26, 32.65], [1.28, 3.91, 32.0], [-1.45, 1.12, 30.63], [1.18, 3.78, 29.97], [-0.16, 2.41, 29.33], [1.16, 3.72, 27.91], [2.99, 3.19, 27.2], [-1.63, 1.19, 26.66], [-1.64, 3.41, 36.18], [-2.98, 2.05, 35.38], [-0.37, 4.68, 34.71], [-3.16, 1.85, 33.38], [-0.54, 4.49, 32.65], [-1.9, 3.1, 32.0], [-0.66, 4.35, 30.63], [-2.02, 2.96, 29.99], [0.62, 5.62, 29.33], [-2.05, 2.8, 28.0], [-0.18, 2.29, 27.28], [-0.73, 4.1, 26.78], [-4.83, 2.6, 36.18], [-2.19, 5.28, 35.38], [-3.55, 3.88, 34.71], [-2.37, 5.08, 33.38], [-3.73, 3.68, 32.65], [-1.11, 6.33, 32.0], [-3.85, 3.55, 30.63], [-1.22, 6.19, 29.99], [-2.57, 4.82, 29.33], [-1.31, 6.09, 27.99], [0.48, 5.55, 27.25], [-3.96, 3.37, 26.74], [-4.03, 5.83, 36.18], [-5.37, 4.47, 35.38], [-2.75, 7.11, 34.71], [-5.55, 4.27, 33.38], [-2.93, 6.92, 32.65], [-4.29, 5.53, 32.0], [-3.05, 6.77, 30.63], [-4.4, 5.4, 29.96], [-5.73, 4.02, 29.31], [-4.43, 5.33, 27.91], [-2.57, 4.6, 27.3], [-3.03, 6.48, 26.67]], "relaxed_positions_A": [[-3.97, 4.06, 7.07], [-2.0, 6.01, 7.02], [-1.97, 6.11, 8.92], [-5.97, 3.97, 8.93], [-3.98, 6.02, 8.94], [-3.97, 4.05, 10.98], [-1.99, 6.01, 10.97], [-1.99, 6.13, 12.94], [-5.96, 3.95, 12.94], [-3.98, 6.01, 12.94], [-3.98, 4.05, 14.92], [-1.99, 6.01, 14.92], [-1.99, 6.13, 16.91], [-5.96, 3.95, 16.91], [-3.98, 6.01, 16.91], [-3.98, 4.05, 18.9], [-1.99, 6.01, 18.9], [-1.99, 6.1, 20.85], [-5.97, 3.98, 20.89], [-3.96, 6.02, 20.94], [-3.99, 4.01, 22.77], [-1.8, 6.04, 22.88], [-2.2, 6.07, 24.73], [-5.92, 3.92, 25.06], [-3.95, 5.98, 24.44], [0.01, 0.02, 7.07], [-5.97, 6.01, 7.02], [2.0, 2.07, 8.92], [1.99, 3.97, 8.93], [-0.01, 1.98, 8.94], [0.0, 0.01, 10.98], [-5.97, 6.01, 10.97], [1.99, 2.09, 12.94], [1.99, 3.95, 12.94], [0.0, 1.97, 12.94], [0.0, 0.01, 14.92], [-5.96, 6.01, 14.92], [1.99, 2.09, 16.91], [1.99, 3.95, 16.91], [0.0, 1.97, 16.91], [0.0, 0.01, 18.9], [-5.96, 6.01, 18.9], [1.95, 2.05, 20.84], [1.99, 3.96, 20.93], [-0.0, 1.98, 20.87], [3.9, 4.04, 22.85], [1.86, 1.94, 22.92], [-5.99, 5.89, 24.81], [2.32, 3.54, 25.38], [-0.05, 2.09, 25.12], [0.01, 4.06, 7.07], [-2.0, 1.97, 7.02], [-1.97, 2.07, 8.92], [-1.99, 3.97, 8.93], [-0.01, 6.02, 8.94], [0.0, 4.05, 10.98], [-1.99, 1.97, 10.97], [-1.99, 2.09, 12.94], [-1.99, 3.95, 12.94], [0.0, 6.01, 12.94], [0.0, 4.05, 14.92], [-1.99, 1.97, 14.92], [-1.99, 2.09, 16.91], [-1.99, 3.95, 16.91], [0.0, 6.01, 16.91], [0.0, 4.05, 18.9], [-1.99, 1.97, 18.9], [-1.99, 2.08, 20.82], [-1.97, 3.97, 20.91], [0.04, 6.02, 20.87], [0.06, 4.08, 22.89], [-1.94, 2.03, 22.96], [-1.95, 2.31, 24.84], [-2.19, 4.13, 24.98], [0.35, 5.64, 25.14], [0.77, 1.08, 36.27], [3.41, 3.75, 35.48], [2.05, 2.35, 34.8], [3.23, 3.55, 33.47], [1.87, 2.16, 32.74], [0.51, 0.77, 32.09], [1.71, 1.94, 30.71], [0.35, 0.53, 30.06], [3.0, 3.2, 29.39], [0.33, 0.42, 27.98], [-5.79, 3.86, 27.24], [-6.29, 5.73, 26.8], [1.56, 4.31, 36.27], [0.23, 2.95, 35.48], [-1.13, 1.55, 34.8], [0.04, 2.75, 33.47], [-1.31, 1.35, 32.74], [1.31, 4.0, 32.09], [-1.46, 1.14, 30.72], [1.15, 3.77, 30.06], [-0.18, 2.39, 29.39], [1.1, 3.68, 27.98], [2.97, 3.12, 27.3], [-1.62, 1.02, 26.85], [-1.62, 3.5, 36.27], [-2.96, 2.14, 35.48], [-0.34, 4.78, 34.8], [-3.14, 1.94, 33.47], [-0.52, 4.58, 32.74], [-1.87, 3.2, 32.09], [-0.67, 4.37, 30.72], [-2.03, 2.97, 30.05], [0.6, 5.62, 29.38], [-2.08, 2.81, 28.06], [-0.26, 2.23, 27.32], [-0.74, 4.08, 26.79], [-4.8, 2.69, 36.27], [-2.16, 5.37, 35.48], [-3.52, 3.97, 34.8], [-2.34, 5.17, 33.47], [-3.7, 3.78, 32.74], [-1.08, 6.43, 32.09], [-3.85, 3.55, 30.71], [-1.24, 6.19, 30.04], [-2.58, 4.8, 29.35], [-1.32, 6.08, 28.04], [0.46, 5.56, 27.24], [-3.99, 3.38, 26.68], [-4.0, 5.92, 36.27], [-5.34, 4.56, 35.48], [-2.73, 7.2, 34.8], [-5.52, 4.36, 33.47], [-2.9, 7.01, 32.74], [-4.26, 5.62, 32.09], [-3.06, 6.78, 30.72], [-4.43, 5.37, 30.05], [-5.75, 4.0, 29.36], [-4.45, 5.28, 28.0], [-2.59, 4.59, 27.28], [-3.15, 6.48, 26.7]], "largest_force_eV_per_A": 0.06}, "notes_on_the_results": {"warnings": ["The Fermi level has reached r²SCAN's own conduction band, whose carriers hold it back, so the barriers are less sure. The edges are read just behind the relaxed atoms.", "The crystals have begun to react or mix, and the values include that. These atoms have lost at least half of their shortest bonds to their own crystal, and are bonded to the other: 1 O of BaTiO₃ (from Ti to Hf)."]}, "run_times": ["structure search with the learned potential PET-MAD and D3 (135 atoms): 296 s on 16 vCPUs (Intel Xeon).", "r²SCAN+rVV10 potentials and edges of a bulk crystal in our DFT code (5 atoms): 7 s on 16 vCPUs (Intel Xeon).", "HSE06 band edges of a bulk crystal in our DFT code (5 atoms): 14 s on 16 vCPUs (Intel Xeon).", "r²SCAN+rVV10 relaxation of a slab in our DFT code, 5 runs (60 to 135 atoms): 86 to 387 s each on 16 vCPUs (AMD EPYC, Intel Xeon).", "r²SCAN+rVV10 single point of a slab in our DFT code, 5 runs (60 to 135 atoms): 59 to 667 s each on 16 vCPUs (Intel Xeon)."]}